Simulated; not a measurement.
{"formula": "Mn2Pd8As", "space_group": "P4/mmm", "property": "altermagnetism and spin splitting", "method": {"name": "r²SCAN", "program": "dft", "known_error": "Its classing of a given order agreed with a second analysis for all 137 antiferromagnets in our tests, so it is as sure as the calculated order and structure."}, "notes": ["These values belong to the calculated collinear order, which may well not be the real one, and another order would have others.", "The remaining notes are on the crystal's structure and ground state.", "r²SCAN can give a metal moments that are too large, or that the real one lacks, and can choose the wrong order."], "caution": "The crystal's structure or ground state is in some doubt; see the notes after the results.", "values": {"is_altermagnet": false, "largest_spin_moment_within_a_sphere_μB": 4.21}, "structure": {"cell": {"a": 3.957, "c": 10.755}, "sites": [["Mn", "2g", 0, 0, 0.3232], ["Pd", "2e", 0, 0.5, 0.5], ["Pd", "2h", 0.5, 0.5, 0.3211], ["Pd", "4i", 0, 0.5, 0.1396], ["As", "1c", 0.5, 0.5, 0]], "relaxed_in": "r²SCAN", "starting_structure": "a guess, made by putting other elements into another crystal's structure, and relaxing or resizing it with learned potentials"}, "ground_state": {"method": "r²SCAN", "program": "dft", "energy_above_hull_meV_per_atom": 3, "magnetic_order": "antiferromagnetic", "kind_of_order_is_decided_in_this_method": false}, "notes_on_the_results": {"notes": ["In the calculated order, spins are parallel out to 6.77 Å, and opposed in all of the Mn–Mn pairs at 6.95 Å and in none at 7.91 Å. The real crystal's pattern can be another.", "It isn't an altermagnet, since a translation takes one spin's atoms to the other's, which makes the two spins' bands the same at every k-point. None of the orders that were searched is one.", "The remaining notes are on the crystal's structure and ground state.", "The magnetic order is undecided, since the lowest states are too close to rank with confidence."]}}